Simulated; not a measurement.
{"formula": "Mn12P7", "space_group": "P-6", "property": "orbital make-up of the electronic states", "method": {"name": "r²SCAN, with Löwdin's projections of the states", "program": "our DFT code", "known_error": "In our tests on 61 crystals, our DFT code and VASP agreed within 0.05 eV on a centre and 1 point on a share nine times in ten, but another choice of orbitals often changes a share by 10 to 60% of itself, and typically moves a centre by 0.1 eV, or by 0.3 for an early metal's d and 0.7 for a metal's p."}, "notes": ["Our DFT code projects the states on free atoms' orbitals, made orthogonal by Löwdin's method, and our own script averages over energy, so counts and shares are approximate.", "A shell's centre is the mean energy of the middle 80% of its filled states, over all its element's atoms, and its marks are the means around their 10% and 90% points. Its count includes its share of the bonds, so a formally empty shell has one too.", "Energies are from the Fermi level, and states are counted down to −12 eV, or −17 for P 3p. A shell may have gaps between its marks, so its centre is a mean and needn't be a level. Weight in a distant band can pull a mark far out, and the centre too.", "Densities of states are of both spins, and are converged to about 5%, except beside narrow peaks and in dips. Those at the Fermi level are averaged over about 0.1 eV, so beside a steep edge they take in its tail.", "The rest of the states lies in shells that aren't named, such as most elements' outer s, or in no orbital, as between the atoms. Most metals' empty p shells aren't projected on, so their neighbours' counts and shares take in part of that weight.", "The remaining notes are on the crystal's structure and ground state.", "r²SCAN can give a metal moments that are too large, or that the real one lacks, and can choose the wrong order.", "r²SCAN's large moments on Mn made several metals' volumes over 5% too large in our tests."], "caution": "The crystal's structure or ground state is in some doubt; see the notes after the results.", "values": {"filled_shells": {"Mn 3d": {"electrons_per_atom": 5.9, "centre_eV": -2.65, "lower_mark_eV": -5.3, "upper_mark_eV": -0.8}, "P 3p": {"electrons_per_atom": 3.8, "centre_eV": -5.3, "lower_mark_eV": -7.4, "upper_mark_eV": -2.5}}, "states_at_the_fermi_level_per_eV_per_atom": 0.45, "mean_states_per_eV_per_atom_in_ranges_from_the_fermi_level": {"−1.5 to 0 eV": 0.66, "−0.3 to 0 eV": 0.43, "0 to 0.3 eV": 0.48, "0 to 1.5 eV": 0.67}, "shares_at_the_fermi_level_percent": {"Mn 3d": 83, "P 3p": 9, "the rest": 8}, "states_at_the_fermi_level_per_eV_per_atom_of_its_element": {"Mn 3d": 0.59, "P 3p": 0.11}}, "structure": {"cell": {"a": 8.977, "c": 3.298}, "sites": [["Mn", "3j", 0.0092, 0.258, 0], ["Mn", "3j", 0.133, 0.6294, 0], ["Mn", "3k", 0.2139, 0.205, 0.5], ["Mn", "3k", 0.5219, 0.1348, 0.5], ["P", "1a", 0, 0, 0], ["P", "3j", 0.4397, 0.2796, 0], ["P", "3k", 0.1594, 0.452, 0.5]], "relaxed_in": "r²SCAN", "starting_structure": "a guess, made by putting other elements into another crystal's structure, and relaxing or resizing it with learned potentials"}, "ground_state": {"method": "r²SCAN", "program": "our DFT code", "energy_above_hull_meV_per_atom": 16, "magnetic_order": "antiferromagnetic", "kind_of_order_is_decided_in_this_method": false}, "notes_on_the_results": {"notes": ["Within 1.5 eV of the Fermi level the density of states, per eV and atom and averaged over about 0.1 eV, is highest (1.23) at the lower end of that range. Within 1.5 eV of the Fermi level it is lowest (0.40) at −0.10 eV.", "The remaining notes are on the crystal's structure and ground state.", "The magnetic order is undecided, since the lowest states are too close to rank with confidence.", "In its magnetic order, a distortion strains the crystal by up to 0.3% and shifts atoms by up to 0.04 Å, which is averaged out in the structure that is given."]}, "run_times": {"this_property": ["Our DFT code, r²SCAN single point with density of states (38 atoms, 132 k-points, 800-point k-mesh for the density of states, spin-polarised): 24 min on 16 vCPUs (AMD EPYC)."]}}